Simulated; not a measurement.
{"formula": "CsInF4", "space_group": "Pbcm", "property": "relaxed structure and formation energy", "method": {"name": "r²SCAN", "program": "dft", "known_error": "On oxides and halides in our tests, it missed measured formation enthalpies by 0.07 eV per atom and volumes by 1% on average. Its competing phases and elements may have used any of our builds. Put on one zero, their energies agreed within 0.13 meV per atom in nine of ten, but about one magnetic run in fifty ended in another state."}, "notes": ["A learned potential took the relaxation's first steps, and DFT finished it. No distortion of lower symmetry was looked for, except any that an order of spins or orbitals brings, so the crystal may be unstable against one.", "The hull is built from a list of measured and predicted phases of these elements, in the same method. Most of those were relaxed by a learned potential and then loosely by DFT, which in a few left the potential's cell as it was.", "A label such as F1 counts that element's sites, in the structure's order.", "The formation energy is relative to bcc Cs, tetragonal In and F₂ molecules.", "The gap of a halide in r²SCAN is typically 25 to 35% too narrow, by our tests."], "structure": {"cell": {"a": 6.651, "b": 8.177, "c": 8.242}, "sites": [["Cs", "4d", 0.4867, 0.2062, 0.25], ["In", "4a", 0, 0, 0], ["F", "4c", 0.0912, 0.25, 0], ["F", "4d", 0.0729, 0.5151, 0.25], ["F", "8e", 0.2886, 0.5572, 0.546]], "relaxed_in": "r²SCAN", "before_relaxation": {"source": "a guess, made by putting other elements into another crystal's structure, and relaxing or resizing it with learned potentials", "space_group": "Pbcm", "cell": {"a": 6.643, "b": 8.165, "c": 8.232}, "sites": [["Cs", "4d", 0.4852, 0.2037, 0.25], ["In", "4a", 0, 0, 0], ["F", "4c", 0.0943, 0.25, 0], ["F", "4d", 0.0745, 0.5153, 0.25], ["F", "8e", 0.289, 0.5586, 0.5473]]}}, "values": {"formation_energy_eV_per_atom": -2.943, "energy_above_hull_meV_per_atom": 0, "cohesive_energy_eV_per_atom": 4.04, "band_gap_eV": 5.47, "gap_is_direct": false, "least_direct_gap_eV": 5.55, "density_g_per_cm3": 4.8, "volume_Å3_per_atom": 18.68, "magnetic_order": "none", "dimensions_of_bonding": 3, "is_polar": false, "nearest_neighbours_Å": {"In–F": 2.01, "Cs–F": 2.97}, "neighbours": {"Cs": "10 F at 2.97 to 3.74 Å [3 more F at 3.99 to 4.04 Å]", "In": "6 F (2 at 2.01, 2 at 2.12 and 2 at 2.13 Å) [InF₆ octahedron]", "F1": "2 In at 2.13 Å (147° apart) and 2 Cs at 3.36 Å", "F2": "2 In at 2.12 Å (153° apart) and 2 Cs at 3.32 and 3.74 Å", "F3": "1 In at 2.01 Å and 3 Cs (1 at 2.97, 1 at 3.03 and 1 at 3.11 Å)"}, "lowest_mixture_of_other_formulas": [{"formula": "Cs2In3F11", "space_group": "Cmcm", "share_of_atoms": 0.667, "formation_energy_eV_per_atom": -2.922, "structure_is_by_analogy": true}, {"formula": "Cs2InF5", "space_group": "Pnma", "share_of_atoms": 0.333, "formation_energy_eV_per_atom": -2.984, "structure_is_by_analogy": true}], "energy_above_that_mixture_meV_per_atom": -1}, "notes_on_the_results": {"notes": ["Through its 6 F, In shares corners with 4 In (In–F–In 147 to 153°). That count leaves out Cs.", "Learned potentials relaxed some other structures of this formula and put them higher, and DFT didn't calculate them, so one may still be lower. The nearest are in space groups P-62m and Pbcn, and are estimated to lie about 35 and 140 meV per atom higher.", "The relaxed crystal is itself among the listed phases, one built by analogy with a form of CsTlF₄.", "No moments survive from a start with parallel spins.", "The band gap is indirect, from the zone-boundary point k = (0.5, 0, 0) to Γ. The least direct gap lies at Γ. Here k is in the reciprocal axes of the conventional cell."]}, "run_times": {"relaxation_and_ground_state": ["The learned potential PET-MAD, first guess at the structure, which DFT may not use (24 atoms): 9 s on 4 vCPUs (Intel Xeon).", "r²SCAN single point (24 atoms, 24 k-points, spin-polarised): 29 s on 4 vCPUs (Intel Xeon).", "r²SCAN single point (24 atoms, 96 k-points): 8 s on 16 vCPUs (Intel Xeon).", "r²SCAN relaxation (24 atoms, 24 k-points, 5 steps): 8 s on 16 vCPUs (Intel Xeon).", "r²SCAN single point with band energies (24 atoms, 24 k-points, bands at 57 k-points): 12 s on 16 vCPUs (Intel Xeon).", "r²SCAN single point with band energies, 2 runs (24 atoms, 24 k-points): 19 s (bands at 15 k-points) and 19 s (bands at 7 k-points) on 4 vCPUs (Intel Xeon).", "Together these used 13 vCPU-minutes."]}}